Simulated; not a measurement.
{"series": "Adsorption of the dimethylaminosilanes on fluorinated monoclinic HfO₂(-111), with 18.3 F per nm²", "what_changes": "the number of amino groups", "about": "These values are gathered from the members' own records, and the series may have further members that aren't given here. A pair of members is compared in the methods that have both. The methods disagree on it if two put it in opposite orders, each by more than any stated margin, and it's otherwise too close to tell if one is within that margin. Signs are counted likewise. A percentage is null where the mean size is within the margin. Agreement between methods doesn't show that they're right.", "quantities": [{"quantity": "adsorption energy, in eV", "methods_and_checks": ["Plane-wave PAW DFT, with one adsorbate in a periodic slab's cell. A learned potential proposed the poses, r²SCAN+rVV10 relaxed the best, and the other functionals took its lowest structure, which they relaxed again on metals and left as it was elsewhere, so another form may be lower in them. Each value is for the lowest structure found in which the adsorbate stays whole, counted from the clean slab and the free adsorbate, and is negative for binding. A member that reacted in every start, or in effect in its lowest structure, is missing. Reactions weren't searched for and no barrier was calculated, so a member with no remark on a lower product may be only metastable too. Members can also differ in their cell, as each one's coverage shows, and unlike surfaces in their slab's thickness and in how fully they're ended."], "members": [{"member": "SiH4", "note": "0.8 per nm²; H partly bonded to the surface's Hf at 2.41 Å; counted from a metastable form of the clean slab; its class is unchecked against measurements", "r²SCAN+rVV10": -0.31, "rev-vdW-DF2": -0.22, "RPBE-D3": -0.15, "HSE06-D3": -0.37, "ωB97M-V": -0.34}, {"member": "SiH3(NMe2)", "note": "0.8 per nm²; N bonded to the surface's Hf at 2.42 Å, with 5 Hf–F bonds of the slab opened; counted from a metastable form of the clean slab; its class is unchecked against measurements", "r²SCAN+rVV10": -0.87, "rev-vdW-DF2": -0.61, "RPBE-D3": -0.35, "HSE06-D3": -0.92, "ωB97M-V": -1.02}, {"member": "SiH2(NMe2)2", "note": "0.8 per nm²; N bonded to the surface's Hf at 2.29 Å, with 2 Hf–O and 2 Hf–F bonds of the slab opened; counted from a metastable form of the clean slab; its class is unchecked against measurements", "r²SCAN+rVV10": -1.32, "rev-vdW-DF2": -1.22, "RPBE-D3": -1.4, "HSE06-D3": -1.35, "ωB97M-V": -1.47}, {"member": "SiH(NMe2)3", "note": "0.8 per nm²; N bonded to the surface's Hf at 2.33 Å, with 2 Hf–O and 4 Hf–F bonds of the slab opened; counted from a metastable form of the clean slab; its class is unchecked against measurements", "r²SCAN+rVV10": -1.62, "rev-vdW-DF2": -1.67, "RPBE-D3": -2.09, "HSE06-D3": -1.87, "ωB97M-V": -1.69}], "agreement": {"margin": 0.05, "all methods": {"on_each_member's_sign": {"agree": 4, "disagree": 0}, "on_each_pair's_order": {"agree": 6, "disagree": 0}}, "rev-vdW-DF2 against r²SCAN+rVV10": {"on_each_member's_sign": {"agree": 4, "disagree": 0}, "on_each_pair's_order": {"agree": 6, "disagree": 0}, "mean_difference": 0.1, "mean_absolute_difference_as_percent_of_the_mean_size": 12.1, "mean_absolute_difference_in_changes_between_members_as_percent_of_their_mean_size": 21.5}, "RPBE-D3 against r²SCAN+rVV10": {"on_each_member's_sign": {"agree": 4, "disagree": 0}, "on_each_pair's_order": {"agree": 6, "disagree": 0}, "mean_difference": 0.0325, "mean_absolute_difference_as_percent_of_the_mean_size": 29.9, "mean_absolute_difference_in_changes_between_members_as_percent_of_their_mean_size": 73.3}, "HSE06-D3 against r²SCAN+rVV10": {"on_each_member's_sign": {"agree": 4, "disagree": 0}, "on_each_pair's_order": {"agree": 6, "disagree": 0}, "mean_difference": -0.0975, "mean_absolute_difference_as_percent_of_the_mean_size": 9.5, "mean_absolute_difference_in_changes_between_members_as_percent_of_their_mean_size": 15.3}, "ωB97M-V against r²SCAN+rVV10": {"on_each_member's_sign": {"agree": 4, "disagree": 0}, "on_each_pair's_order": {"agree": 6, "disagree": 0}, "mean_difference": -0.1, "mean_absolute_difference_as_percent_of_the_mean_size": 9.7, "mean_absolute_difference_in_changes_between_members_as_percent_of_their_mean_size": 10.0}}}]}